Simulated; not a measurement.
{"formula": "LaY2Pd2Al7", "space_group": "R-3m", "property": "plasma frequency and Fermi velocity", "method": {"name": "r²SCAN", "program": "The DFT code and BoltzTraP2 26.3.1", "known_error": "In our tests on 28 metals, its plasma frequencies missed the measured ones by 13% in the median and were mostly too high, most of all in the magnets Fe and FeSn, at 1.7 and 2.6 times the measured."}, "notes": ["BoltzTraP2 interpolated the bands from 663 irreducible k-points. The sums over the Fermi surface are at 300 K, without spin–orbit coupling. The plasma frequency is Drude's, unscreened. All electrons are taken to have one mean free path λ, which isn't calculated. Correlations that make electrons heavier are left out."], "structure": {"cell": {"a": 5.553, "c": 26.108}, "sites": [["La", "3a", 0, 0, 0], ["Y", "6c", 0, 0, 0.1438], ["Pd", "6c", 0, 0, 0.336], ["Al", "3b", 0, 0, 0.5], ["Al", "18h", 0.1632, 0.8368, 0.2533]], "relaxed_in": "r²SCAN", "starting_structure": "a guess, made by putting other elements into another crystal's structure, and relaxing or resizing it with learned potentials"}, "values": {"plasma_frequency_eV": 4.02, "rms_fermi_velocity_1e5_m_per_s": 5.34, "resistivity_times_mean_free_path_1e-16_ohm_m2": 17.1, "lowest_plasma_frequency_eV": 3.11, "highest_plasma_frequency_eV": 4.41, "resistivity_times_mean_free_path_along_best_axis_1e-16_ohm_m2": 14.4, "resistivity_times_mean_free_path_along_worst_axis_1e-16_ohm_m2": 28.0}, "ground_state": {"method": "r²SCAN", "program": "dft", "energy_above_hull_meV_per_atom": 0, "magnetic_order": "none"}, "notes_on_the_results": {"notes": ["The plasma frequency is 4.41 eV in the ab plane and 3.11 along c, with a root mean square of 4.02. On their own k-mesh, these sums have 0.42 states per eV and atom at the Fermi level.", "The resistivity times λ is 14.4 × 10⁻¹⁶ Ω m² in the ab plane and 28.0 along c, with a harmonic mean of 17.1."]}, "run_times": {"this_property": ["r²SCAN single point with band energies (12 atoms, 196 k-points, bands at 42 k-points): 16 s on 4 vCPUs (AMD EPYC).", "r²SCAN single point with band energies, 6 runs (12 atoms, 196 k-points): from 11 s (bands at 98 k-points) to 17 s (bands at 320 k-points) on 16 vCPUs (AMD EPYC), summing to 92 s.", "BoltzTraP2, band interpolation and Boltzmann transport, 4 runs (12 atoms, 5 bands): from 4 s (42 irreducible k-points) to 6 s (663 irreducible k-points) on 4 vCPUs (Intel Xeon), summing to 19 s.", "Together these used 27 vCPU-minutes."]}}